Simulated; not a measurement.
{"material": "Ia-3 La₂O₃(110) on Fddd Sc₂Se₃(001)", "family": "junctions of semiconductors and insulators", "design": {"substrate": "Sc2Se3", "film": "La2O3 Ia-3", "fit": 1}, "method": "One abrupt interface between two stoichiometric slabs in vacuum, at 0 K, with the film strained to the substrate. Indices are on the axes of each space group's standard setting. Each crystal was relaxed beforehand in r²SCAN+rVV10 in VASP. The learned potential PET-MAD ranked its faces and endings, and with D3 chose the arrangement, and but for magnetic metals and some other magnets set the film's thinning and inner displacements and each slab's far face, which DFT holds as they are. r²SCAN+rVV10 in our DFT code (PAW, 480 eV, dipole correction) relaxed up to 6 Å on each side of the interface, and the same atoms of each slab alone, for up to three pairs of endings. The values are those of the pair with the highest work of separation less the cost of its two cuts, which is the potential's less what the bare slabs gain in DFT. Band edges are those of the unstrained bulk crystals in HSE06, plus any spin–orbit shift from r²SCAN in VASP, lined up by the atoms' potentials in each slab's middle, and followed to the interface along any field there.", "check_against_measurements": {"summary": "The valence offsets were compared with published measurements on 103 pairs, whatever face was measured, and the conduction offsets on 40, many of them derived from measured gaps. They were 0.91 and 0.93 eV off (root mean square). Half of the valence offsets were within 0.38 eV, but 19 missed by over 1 eV, and the worst by 3.9 eV. Sorted afterwards, those with a face that is said to be made neutral by a partly filled plane, or with a warning of a field, did no better than predicting no change, and those with a gap of over 6 eV were about 1.2 eV off. The work and the dipole are unchecked. About a fifth of the library was added after this comparison: most of its magnets, ordered alloys and semimetals, every crystal of over 24 atoms, and those with Pr, Nd or a noble gas.", "properties": {"valence offset": {"bar": "missed, with a mean error in a change of 0.92 eV, against a bar of 0.35 and 1.76 for predicting no change", "least_change_taken_as_resolved": "0.95 eV"}, "conduction offset": {"bar": "missed, with a mean error in a change of 0.70 eV, against a bar of 0.35 and 1.42 for predicting no change", "least_change_taken_as_resolved": "0.95 eV"}}}, "known_limit": "Our DFT code often warns that a k-mesh, which is shifted off Γ, lacks the crystal's symmetry. For 107 bulk crystals with that warning, the HSE06 gaps were within 0.1 eV of VASP's. Its effect on the slabs is untested.", "warnings": ["Only those faces of La₂O₃ that have small cells were tried, so it may have one of lower energy.", "Nothing tests how far the two crystals would react in time, or whether this interface could be grown. Other faces, endings or oxygen contents can give very different values."], "caution": "Some of these results are doubtful; see the notes after them.", "substrate": {"formula": "Sc2Se3", "space_group": "Fddd", "lattice_lengths_A": [7.689, 10.84, 23.003], "face": "(001)", "cells_in_the_ending": 1, "outer_planes_before_relaxing": "ScSe₂, Sc₂Se₂ at 1.9 Å", "on_the_relaxed_bare_face": "each element's outermost atom lies at a depth of 0.0 Å for Se and 0.3 Å for Sc", "hse06_gap_eV": 1.25, "r2scan_rvv10_gap_without_spin_orbit_coupling_eV": 0.9, "spin_orbit_coupling_included": true, "bare_ionisation_energy_eV": 5.46, "bare_electron_affinity_eV": 4.21}, "film": {"formula": "La2O3", "space_group": "Ia-3", "lattice_lengths_A": [11.335, 11.335, 11.335], "face": "(110)", "cells_in_the_ending": 1, "outer_planes_before_relaxing": "La₃O₄, LaO₂ at 0.4 Å, LaO₃ at 2.0 Å, La₃O₃ at 2.4 Å", "on_the_relaxed_bare_face": "each element's outermost atom lies at a depth of 0.0 Å for La and 0.1 Å for O", "note": "The lattice lengths are the unstrained crystal's, and the bare levels the strained film's.", "hse06_gap_eV": 4.91, "r2scan_rvv10_gap_without_spin_orbit_coupling_eV": 3.78, "spin_orbit_coupling_included": true, "bare_ionisation_energy_eV": 4.98, "bare_electron_affinity_eV": 0.07}, "fit": "2 cells of La₂O₃(110) on 4 of Sc₂Se₃(001), with [001] along [010], in 166.7 Å² and 360 atoms; the film is strained by −4.1% and −4.4% in the plane and +4.7% along its normal", "values": {"valence_offset_eV": -1.74, "conduction_offset_eV": 1.92, "work_of_separation_J_per_m2": 1.24, "shortest_distance_across_A": 1.92, "interface_dipole_eV": -2.22, "alignment": "straddling (type I), with the lower conduction edge in Sc₂Se₃ and the higher valence edge in Sc₂Se₃"}, "standard_errors": {"work_of_separation_J_per_m2": 0.01, "valence_offset_eV": 0.01, "conduction_offset_eV": 0.01, "interface_dipole_eV": 0.08}, "definitions": {"valence_offset_eV": "The film's valence edge less the substrate's.", "conduction_offset_eV": "The film's conduction edge less the substrate's.", "work_of_separation_J_per_m2": "The energy to part the interface into two relaxed slabs, with the film still strained.", "shortest_distance_across_A": "The shortest distance between an atom of the substrate and one of the film.", "interface_dipole_eV": "How far joining raises the film's levels against the substrate's, from where a common vacuum level puts them.", "standard_errors": "Rough allowances for tied endings, a field in a slab, charge in r²SCAN's bands or a semimetal's gap on the k-mesh. They aren't statistical, and leave out the method's own error."}, "search": ["the learned potential PET-MAD, with D3's dispersion, relaxed 32 placings of 2 pairs of endings, and has a work of separation of 1.27 J/m² for this one", "Sc₂Se₃ ends, before relaxing and in one cell of its face, in ScSe₂, Sc₂Se₂ at 1.9 Å", "La₂O₃ ends, before relaxing and in one cell of its face, in La₃O₄, LaO₂ at 0.4 Å, LaO₃ at 2.0 Å, La₃O₃ at 2.4 Å"], "other_endings": ["in the same DFT with La₂O₃ ending in LaO₃, La₃O₃ at 0.4 Å, La₃O₄ at 2.2 Å, LaO₂ at 2.5 Å, which ranks 0.02 J/m² behind: valence offset −1.72 eV, conduction offset +1.94 eV, dipole −2.05 eV and work of separation 1.22 J/m², with a bare ionisation energy of 5.12 eV for La₂O₃ and O–Sc nearest across (its joined cell's furthest atom, of O, moved 2.06 Å; less sure, for a rearranged joined cell)", "another pair of endings ties with the first, in this ranking or in the potential's alone, so its values could have come first"], "bonding": "shortest distance across 1.92 Å (O–Sc, the film's atom first); contacts within 1.17 times their covalent radii and 0.7 Å of both atoms' shortest: O–Sc 2.4 per nm² at 1.92–1.94 Å, La–Se 9.6 per nm² at 3.09–3.53 Å", "structure": {"cell_A": [[8.842, 6.271, 0.0], [-8.896, 12.543, 0.0], [0.0, 0.0, 56.0]], "symbols": "Sc Se Se Sc Se Se Sc Se Se Sc Sc Se Se Sc Se Se Sc Se Se Sc Sc Se Se Sc Se Se Sc Se Se Sc Sc Se Se Sc Se Se Sc Se Se Sc Sc Se Se Sc Se Se Sc Se Se Sc Sc Se Se Sc Se Se Sc Se Se Sc Sc Se Se Sc Se Se Sc Se Se Sc Sc Se Se Sc Se Se Sc Se Se Sc Sc Se Se Sc Se Se Sc Se Se Sc Sc Se Se Sc Se Se Sc Se Se Sc Sc Se Se Sc Se Se Sc Se Se Sc Sc Se Se Sc Se Se Sc Se Se Sc Sc Se Se Sc Se Se Sc Se Se Sc Sc Se Se Sc Se Se Sc Se Se Sc Sc Se Se Sc Se Se Sc Se Se Sc Sc Se Se Sc Se Se Sc Se Se Sc O La O O La La O O La O La O O O La La O O O La O La O O La La O O La O La O O O La La O O O La O La O O La La O O La O La O O O La La O O O La O La O O La La O O La O La O O O La La O O O La O La O O La La O O La O La O O O La La O O O La O La O O La La O O La O La O O O La La O O O La O La O O La La O O La O La O O O La La O O O La O La O O La La O O La O La O O O La La O O O La O La O O La La O O La O La O O O La La O O O La O La O O La La O O La O La O O O La La O O O La", "substrate_atoms": 160, "positions_from_the_learned_potential_A": [[-0.03, 9.41, 7.19], [2.05, 10.89, 6.82], [-2.1, 7.92, 6.82], [3.29, 9.41, 8.68], [1.1, 7.79, 8.83], [-1.16, 11.03, 8.83], [1.07, 12.55, 8.69], [-2.22, 7.88, 10.64], [2.17, 10.94, 10.64], [-0.03, 9.41, 10.73], [-3.35, 9.41, 12.58], [-1.14, 10.94, 12.61], [1.08, 7.87, 12.61], [2.2, 6.27, 14.47], [2.19, 10.96, 14.49], [-2.25, 7.85, 14.49], [-0.03, 9.41, 14.52], [1.12, 7.82, 16.38], [-1.17, 10.99, 16.38], [-3.35, 9.41, 16.4], [-4.45, 6.27, 18.33], [-2.27, 7.85, 18.36], [2.22, 10.96, 18.36], [-1.13, 6.27, 20.22], [-1.15, 10.99, 20.24], [1.1, 7.82, 20.24], [-3.35, 9.41, 20.27], [2.18, 11.01, 22.13], [-2.23, 7.8, 22.13], [4.39, 12.54, 22.15], [-1.12, 6.28, 24.06], [1.08, 7.81, 24.06], [-1.11, 11.01, 24.06], [0.01, 9.4, 25.9], [-2.21, 7.87, 26.03], [2.22, 10.97, 26.0], [-2.27, 12.57, 25.92], [-1.09, 11.0, 27.7], [1.14, 7.87, 27.82], [-1.16, 6.27, 27.88], [-6.68, 9.41, 7.19], [-4.6, 10.89, 6.82], [0.09, 14.2, 6.82], [-3.35, 9.41, 8.68], [3.3, 14.06, 8.83], [-7.81, 11.03, 8.83], [-5.57, 12.55, 8.69], [-0.03, 14.15, 10.64], [-4.47, 10.94, 10.64], [2.17, 15.68, 10.73], [-1.15, 15.68, 12.58], [1.06, 17.21, 12.61], [-5.56, 7.87, 12.61], [4.39, 12.54, 14.47], [-4.45, 10.96, 14.49], [-0.05, 14.13, 14.49], [2.17, 15.68, 14.52], [-5.53, 7.82, 16.38], [1.03, 17.26, 16.38], [-1.15, 15.68, 16.4], [-2.25, 12.54, 18.33], [-0.07, 14.12, 18.36], [-4.43, 10.96, 18.36], [1.07, 12.54, 20.22], [1.05, 17.26, 20.24], [-5.55, 7.82, 20.24], [-1.15, 15.68, 20.27], [-4.46, 11.01, 22.13], [-0.04, 14.08, 22.13], [-2.25, 12.54, 22.15], [1.08, 12.56, 24.07], [3.27, 14.11, 24.07], [-7.78, 10.98, 24.09], [-6.65, 9.39, 25.97], [0.0, 14.1, 26.09], [-4.5, 11.01, 26.09], [8.79, 6.27, 25.93], [1.03, 17.25, 27.85], [-5.5, 7.89, 27.86], [1.15, 12.48, 27.9], [4.42, 3.14, 7.19], [6.49, 4.61, 6.82], [-6.55, 14.2, 6.82], [-1.16, 15.68, 8.68], [-3.34, 14.06, 8.83], [3.29, 4.76, 8.83], [5.52, 6.28, 8.69], [2.23, 1.61, 10.64], [-2.28, 17.21, 10.64], [4.42, 3.14, 10.73], [1.1, 3.14, 12.58], [3.31, 4.67, 12.61], [-3.37, 14.15, 12.61], [-2.25, 12.54, 14.47], [-2.25, 17.23, 14.49], [2.2, 1.58, 14.49], [-4.47, 15.68, 14.52], [-3.33, 14.1, 16.38], [3.28, 4.72, 16.38], [1.1, 3.14, 16.4], [0.0, 0.0, 18.33], [2.18, 1.58, 18.36], [-2.23, 17.23, 18.36], [-5.57, 12.54, 20.22], [3.3, 4.72, 20.24], [-3.35, 14.09, 20.24], [1.1, 3.14, 20.27], [6.63, 4.74, 22.13], [-6.68, 14.08, 22.13], [8.84, 6.27, 22.15], [-5.59, 12.53, 24.06], [-3.4, 14.09, 24.04], [3.31, 4.73, 24.07], [-4.5, 15.65, 25.91], [2.15, 1.6, 25.95], [-2.27, 17.19, 25.98], [2.19, 6.28, 25.96], [3.29, 4.65, 27.8], [-3.41, 14.11, 27.77], [-5.71, 12.63, 27.86], [-2.23, 3.14, 7.19], [-0.15, 4.61, 6.82], [4.54, 7.92, 6.82], [1.1, 3.14, 8.68], [7.75, 7.79, 8.83], [-3.36, 4.76, 8.83], [-1.13, 6.28, 8.69], [4.42, 7.88, 10.64], [-0.03, 4.67, 10.64], [6.62, 9.41, 10.73], [3.3, 9.41, 12.58], [5.51, 10.94, 12.61], [-1.11, 1.6, 12.61], [8.84, 6.27, 14.47], [-0.0, 4.69, 14.49], [4.4, 7.85, 14.49], [-2.22, 3.14, 14.52], [-1.08, 1.55, 16.38], [5.47, 10.99, 16.38], [3.3, 9.41, 16.4], [2.2, 6.27, 18.33], [4.37, 7.85, 18.36], [0.02, 4.69, 18.36], [5.52, 6.27, 20.22], [5.5, 10.99, 20.24], [7.74, 7.82, 20.24], [3.3, 9.41, 20.27], [-0.02, 4.74, 22.13], [4.41, 7.8, 22.13], [2.2, 6.27, 22.15], [5.5, 6.26, 24.05], [7.7, 7.81, 24.06], [-3.32, 4.75, 24.07], [6.6, 9.41, 25.91], [4.41, 7.83, 26.04], [-0.03, 4.7, 26.04], [-4.45, 6.31, 25.96], [-3.32, 4.73, 27.77], [7.69, 7.86, 27.77], [5.45, 6.14, 27.83], [2.62, 11.21, 49.17], [4.93, 6.1, 49.18], [5.07, 8.4, 49.11], [0.17, 4.64, 48.98], [2.66, 8.93, 48.91], [-1.63, 5.89, 48.91], [-3.64, 6.98, 48.99], [-8.53, 12.48, 48.67], [0.5, 11.81, 48.7], [2.84, 6.53, 48.6], [3.9, 12.0, 47.37], [-0.63, 6.76, 47.07], [5.8, 6.3, 47.05], [-2.69, 4.82, 47.17], [5.75, 8.78, 46.91], [1.4, 15.02, 46.97], [-0.8, 2.06, 46.75], [3.44, 9.63, 46.81], [1.74, 12.73, 46.82], [8.16, 5.92, 46.61], [-6.19, 9.7, 45.13], [-1.9, 5.84, 45.09], [-4.28, 6.52, 45.09], [0.73, 9.71, 44.86], [0.5, 12.06, 44.83], [4.9, 5.78, 44.84], [0.24, 4.99, 44.8], [5.22, 8.18, 44.61], [2.85, 8.84, 44.56], [-1.77, 17.51, 44.53], [1.66, 15.06, 43.02], [-0.79, 1.94, 42.89], [-2.47, 5.1, 42.88], [1.78, 12.64, 42.88], [4.09, 12.27, 42.75], [-0.47, 18.46, 42.75], [3.67, 9.97, 42.62], [-4.85, 8.45, 42.62], [1.6, 7.94, 42.6], [5.92, 9.05, 42.47], [-1.73, 8.15, 40.95], [0.47, 2.82, 40.93], [0.6, 14.7, 40.87], [4.82, 7.91, 40.71], [-1.73, 5.79, 40.65], [2.7, 8.92, 40.65], [0.57, 9.94, 40.6], [-4.09, 6.29, 40.43], [-3.93, 8.76, 40.37], [-1.73, 3.43, 40.36], [-0.56, 18.21, 38.83], [3.79, 9.91, 38.7], [1.37, 12.54, 38.68], [1.71, 7.88, 38.68], [1.27, 14.99, 38.55], [5.83, 8.79, 38.55], [-5.26, 8.35, 38.43], [-0.98, 6.48, 38.42], [6.21, 6.5, 38.4], [3.7, 12.19, 38.28], [-1.73, 3.43, 36.75], [2.54, 9.0, 36.73], [0.19, 0.26, 36.67], [-3.7, 6.58, 36.51], [4.91, 5.79, 36.45], [0.47, 12.06, 36.45], [4.66, 8.13, 36.4], [0.77, 14.46, 36.23], [-1.58, 5.72, 36.18], [2.7, 11.29, 36.16], [6.11, 8.81, 34.58], [-5.28, 8.19, 34.55], [1.93, 8.19, 34.54], [6.25, 6.37, 34.48], [-0.34, 18.54, 34.35], [3.97, 12.17, 34.35], [-0.74, 6.83, 34.3], [-0.36, 2.2, 34.29], [-2.8, 4.84, 34.2], [1.48, 15.36, 34.1], [2.69, 11.29, 32.53], [4.92, 6.0, 32.52], [4.89, 8.35, 32.58], [0.35, 4.91, 32.26], [2.64, 8.91, 32.24], [-1.79, 5.9, 32.25], [-3.96, 6.8, 32.23], [-8.4, 12.47, 32.09], [0.48, 11.9, 32.1], [2.71, 6.49, 31.89], [3.88, 11.87, 30.45], [-0.84, 6.51, 29.8], [5.67, 6.14, 29.75], [-2.92, 4.56, 30.91], [5.62, 8.79, 30.16], [1.27, 15.14, 30.26], [7.45, 7.9, 31.18], [3.42, 9.66, 30.23], [1.44, 12.71, 29.82], [8.09, 5.92, 30.15], [-6.25, 14.35, 49.17], [-3.94, 9.23, 49.18], [-3.8, 11.54, 49.11], [0.14, 14.04, 48.98], [-6.21, 12.07, 48.91], [-1.65, 15.29, 48.91], [5.23, 3.84, 48.99], [0.34, 9.34, 48.67], [0.52, 2.4, 48.7], [-6.03, 9.66, 48.6], [-4.97, 15.14, 47.37], [-0.66, 16.16, 47.07], [-3.07, 9.44, 47.05], [-2.71, 14.23, 47.17], [-3.12, 11.92, 46.91], [1.43, 5.61, 46.97], [-0.83, 11.47, 46.75], [-5.43, 12.76, 46.81], [1.77, 3.32, 46.82], [-0.71, 9.06, 46.61], [2.68, 6.56, 45.13], [-1.93, 15.25, 45.09], [4.59, 3.38, 45.09], [-8.14, 12.85, 44.86], [0.53, 2.65, 44.83], [-3.97, 8.91, 44.84], [0.21, 14.39, 44.8], [-3.65, 11.31, 44.61], [-6.02, 11.98, 44.56], [-1.74, 8.1, 44.53], [1.68, 5.66, 43.02], [-0.82, 11.35, 42.89], [-2.5, 14.5, 42.88], [1.81, 3.23, 42.88], [-4.78, 15.41, 42.75], [-0.44, 9.05, 42.75], [-5.2, 13.11, 42.62], [4.02, 5.32, 42.62], [-7.27, 11.08, 42.6], [-2.95, 12.18, 42.47], [-1.75, 17.56, 40.95], [0.44, 12.23, 40.93], [0.63, 5.29, 40.87], [-4.05, 11.05, 40.71], [-1.75, 15.2, 40.65], [-6.17, 12.06, 40.65], [0.6, 0.53, 40.6], [-4.12, 15.7, 40.43], [4.94, 5.62, 40.37], [-1.76, 12.84, 40.36], [-0.54, 8.8, 38.83], [-5.08, 13.04, 38.7], [1.39, 3.13, 38.68], [-7.15, 11.02, 38.68], [1.29, 5.58, 38.55], [-3.04, 11.93, 38.55], [3.61, 5.21, 38.43], [-1.01, 15.89, 38.42], [-2.66, 9.63, 38.4], [3.73, 2.78, 38.28], [-1.76, 12.84, 36.75], [-6.33, 12.14, 36.73], [0.16, 9.67, 36.67], [-3.73, 15.99, 36.51], [-3.96, 8.92, 36.45], [0.5, 2.65, 36.45], [-4.2, 11.26, 36.4], [0.8, 5.05, 36.23], [-1.6, 15.12, 36.18], [-6.17, 14.42, 36.16], [-2.79, 11.92, 34.62], [3.66, 5.12, 34.46], [-6.87, 11.39, 34.48], [-2.65, 9.48, 34.52], [-0.36, 9.11, 34.4], [-4.91, 15.35, 34.35], [-0.75, 16.24, 34.28], [-0.44, 11.59, 34.28], [-2.9, 14.22, 34.3], [1.49, 5.93, 34.09], [-6.09, 14.42, 32.53], [-4.01, 9.08, 32.55], [-3.86, 11.46, 32.53], [0.45, 14.2, 32.29], [-6.12, 12.1, 32.25], [-1.8, 15.12, 32.31], [5.03, 3.74, 32.18], [0.24, 9.17, 32.08], [0.5, 2.53, 32.06], [-6.23, 9.72, 31.87], [-4.94, 15.13, 30.43], [-0.67, 16.25, 30.59], [-2.98, 9.3, 30.49], [-3.08, 13.84, 30.97], [-3.14, 11.77, 30.17], [1.44, 5.58, 30.23], [-1.06, 11.31, 30.7], [-5.58, 12.75, 29.79], [1.77, 3.41, 30.3], [-0.85, 9.07, 30.06]], "relaxed_positions_A": [[-0.03, 9.41, 7.19], [2.05, 10.89, 6.82], [-2.1, 7.92, 6.82], [3.29, 9.41, 8.68], [1.1, 7.79, 8.83], [-1.16, 11.03, 8.83], [1.07, 12.55, 8.69], [-2.22, 7.88, 10.64], [2.17, 10.94, 10.64], [-0.03, 9.41, 10.73], [-3.35, 9.41, 12.58], [-1.14, 10.94, 12.61], [1.08, 7.87, 12.61], [2.2, 6.27, 14.47], [2.19, 10.96, 14.49], [-2.25, 7.85, 14.49], [-0.03, 9.41, 14.52], [1.12, 7.82, 16.38], [-1.17, 10.99, 16.38], [-3.35, 9.41, 16.4], [-4.45, 6.27, 18.33], [-2.27, 7.85, 18.36], [2.22, 10.96, 18.36], [-1.13, 6.27, 20.22], [-1.15, 10.99, 20.24], [1.1, 7.82, 20.24], [-3.35, 9.41, 20.27], [2.18, 11.01, 22.13], [-2.23, 7.8, 22.13], [4.39, 12.54, 22.15], [-1.13, 6.27, 24.08], [1.08, 7.8, 24.06], [-1.12, 11.02, 24.05], [0.02, 9.4, 25.91], [-2.21, 7.87, 26.02], [2.22, 10.96, 25.98], [-2.27, 12.58, 25.95], [-1.08, 11.0, 27.69], [1.13, 7.86, 27.8], [-1.16, 6.27, 27.89], [-6.68, 9.41, 7.19], [-4.6, 10.89, 6.82], [0.09, 14.2, 6.82], [-3.35, 9.41, 8.68], [3.3, 14.06, 8.83], [-7.81, 11.03, 8.83], [-5.57, 12.55, 8.69], [-0.03, 14.15, 10.64], [-4.47, 10.94, 10.64], [2.17, 15.68, 10.73], [-1.15, 15.68, 12.58], [1.06, 17.21, 12.61], [-5.56, 7.87, 12.61], [4.39, 12.54, 14.47], [-4.45, 10.96, 14.49], [-0.05, 14.13, 14.49], [2.17, 15.68, 14.52], [-5.53, 7.82, 16.38], [1.03, 17.26, 16.38], [-1.15, 15.68, 16.4], [-2.25, 12.54, 18.33], [-0.07, 14.12, 18.36], [-4.43, 10.96, 18.36], [1.07, 12.54, 20.22], [1.05, 17.26, 20.24], [-5.55, 7.82, 20.24], [-1.15, 15.68, 20.27], [-4.46, 11.01, 22.13], [-0.04, 14.08, 22.13], [-2.25, 12.54, 22.15], [1.08, 12.56, 24.08], [3.27, 14.1, 24.08], [-7.77, 10.99, 24.09], [-6.65, 9.39, 26.0], [0.0, 14.1, 26.09], [-4.5, 11.02, 26.08], [8.8, 6.27, 25.95], [1.03, 17.25, 27.85], [-5.51, 7.89, 27.86], [1.15, 12.47, 27.92], [4.42, 3.14, 7.19], [6.49, 4.61, 6.82], [-6.55, 14.2, 6.82], [-1.16, 15.68, 8.68], [-3.34, 14.06, 8.83], [3.29, 4.76, 8.83], [5.52, 6.28, 8.69], [2.23, 1.61, 10.64], [-2.28, 17.21, 10.64], [4.42, 3.14, 10.73], [1.1, 3.14, 12.58], [3.31, 4.67, 12.61], [-3.37, 14.15, 12.61], [-2.25, 12.54, 14.47], [-2.25, 17.23, 14.49], [2.2, 1.58, 14.49], [-4.47, 15.68, 14.52], [-3.33, 14.1, 16.38], [3.28, 4.72, 16.38], [1.1, 3.14, 16.4], [0.0, 0.0, 18.33], [2.18, 1.58, 18.36], [-2.23, 17.23, 18.36], [-5.57, 12.54, 20.22], [3.3, 4.72, 20.24], [-3.35, 14.09, 20.24], [1.1, 3.14, 20.27], [6.63, 4.74, 22.13], [-6.68, 14.08, 22.13], [8.84, 6.27, 22.15], [-5.59, 12.53, 24.07], [-3.4, 14.08, 24.04], [3.31, 4.73, 24.06], [-4.51, 15.64, 25.93], [2.15, 1.6, 25.94], [-2.27, 17.18, 25.96], [2.19, 6.26, 25.98], [3.29, 4.65, 27.8], [-3.42, 14.11, 27.78], [-5.72, 12.63, 27.88], [-2.23, 3.14, 7.19], [-0.15, 4.61, 6.82], [4.54, 7.92, 6.82], [1.1, 3.14, 8.68], [7.75, 7.79, 8.83], [-3.36, 4.76, 8.83], [-1.13, 6.28, 8.69], [4.42, 7.88, 10.64], [-0.03, 4.67, 10.64], [6.62, 9.41, 10.73], [3.3, 9.41, 12.58], [5.51, 10.94, 12.61], [-1.11, 1.6, 12.61], [8.84, 6.27, 14.47], [-0.0, 4.69, 14.49], [4.4, 7.85, 14.49], [-2.22, 3.14, 14.52], [-1.08, 1.55, 16.38], [5.47, 10.99, 16.38], [3.3, 9.41, 16.4], [2.2, 6.27, 18.33], [4.37, 7.85, 18.36], [0.02, 4.69, 18.36], [5.52, 6.27, 20.22], [5.5, 10.99, 20.24], [7.74, 7.82, 20.24], [3.3, 9.41, 20.27], [-0.02, 4.74, 22.13], [4.41, 7.8, 22.13], [2.2, 6.27, 22.15], [5.5, 6.26, 24.06], [7.69, 7.81, 24.05], [-3.33, 4.76, 24.07], [6.59, 9.41, 25.93], [4.41, 7.82, 26.03], [-0.04, 4.7, 26.03], [-4.45, 6.31, 25.98], [-3.32, 4.73, 27.78], [7.67, 7.85, 27.77], [5.47, 6.12, 27.83], [2.63, 11.22, 49.23], [4.94, 6.11, 49.25], [5.08, 8.41, 49.18], [0.18, 4.64, 49.05], [2.67, 8.94, 48.97], [-1.62, 5.89, 48.98], [-3.63, 6.99, 49.06], [-8.52, 12.49, 48.74], [0.51, 11.81, 48.76], [2.85, 6.53, 48.67], [3.91, 12.01, 47.44], [-0.62, 6.76, 47.13], [5.81, 6.31, 47.12], [-2.68, 4.83, 47.24], [5.76, 8.79, 46.97], [1.41, 15.03, 47.04], [-0.79, 2.07, 46.82], [3.45, 9.64, 46.88], [1.75, 12.73, 46.89], [8.17, 5.93, 46.68], [-6.18, 9.7, 45.2], [-1.89, 5.85, 45.16], [-4.27, 6.52, 45.16], [0.74, 9.72, 44.92], [0.51, 12.06, 44.89], [4.91, 5.78, 44.91], [0.25, 4.99, 44.87], [5.23, 8.18, 44.67], [2.86, 8.85, 44.63], [-1.76, 17.52, 44.59], [1.66, 15.07, 43.09], [-0.78, 1.95, 42.96], [-2.47, 5.1, 42.95], [1.79, 12.64, 42.94], [4.1, 12.28, 42.82], [-0.46, 18.47, 42.82], [3.68, 9.98, 42.69], [-4.84, 8.46, 42.69], [1.61, 7.95, 42.67], [5.93, 9.06, 42.54], [-1.72, 8.16, 41.01], [0.48, 2.83, 41.0], [0.61, 14.7, 40.94], [4.83, 7.92, 40.77], [-1.72, 5.8, 40.72], [2.7, 8.93, 40.72], [0.58, 9.94, 40.67], [-4.08, 6.3, 40.5], [-3.92, 8.76, 40.44], [-1.72, 3.44, 40.42], [-0.55, 18.22, 38.9], [3.8, 9.91, 38.76], [1.38, 12.54, 38.75], [1.72, 7.89, 38.75], [1.28, 14.99, 38.62], [5.84, 8.8, 38.62], [-5.25, 8.36, 38.5], [-0.97, 6.49, 38.49], [6.21, 6.51, 38.47], [3.71, 12.2, 38.34], [-1.72, 3.44, 36.82], [2.55, 9.01, 36.8], [0.2, 0.27, 36.74], [-3.69, 6.59, 36.58], [4.92, 5.79, 36.52], [0.48, 12.07, 36.52], [4.67, 8.14, 36.47], [0.78, 14.46, 36.3], [-1.57, 5.72, 36.25], [2.71, 11.29, 36.23], [6.12, 8.81, 34.65], [-5.27, 8.2, 34.59], [1.94, 8.19, 34.59], [6.26, 6.39, 34.53], [-0.33, 18.55, 34.41], [3.98, 12.19, 34.42], [-0.73, 6.83, 34.33], [-0.34, 2.21, 34.34], [-2.8, 4.84, 34.26], [1.48, 15.36, 34.15], [2.69, 11.3, 32.58], [4.93, 6.01, 32.58], [4.9, 8.36, 32.62], [0.36, 4.91, 32.28], [2.66, 8.91, 32.31], [-1.79, 5.89, 32.31], [-3.96, 6.8, 32.27], [-8.38, 12.49, 32.12], [0.47, 11.89, 32.14], [2.71, 6.51, 31.92], [3.88, 11.88, 30.5], [-0.85, 6.5, 29.8], [5.69, 6.12, 29.73], [-2.92, 4.57, 30.92], [5.6, 8.79, 30.2], [1.28, 15.14, 30.32], [7.44, 7.89, 31.19], [3.41, 9.67, 30.27], [1.45, 12.7, 29.82], [8.11, 5.93, 30.18], [-6.24, 14.35, 49.23], [-3.93, 9.24, 49.25], [-3.79, 11.55, 49.18], [0.15, 14.05, 49.05], [-6.2, 12.08, 48.97], [-1.64, 15.3, 48.98], [5.24, 3.85, 49.06], [0.35, 9.35, 48.74], [0.53, 2.41, 48.76], [-6.02, 9.67, 48.67], [-4.96, 15.15, 47.44], [-0.65, 16.17, 47.13], [-3.06, 9.44, 47.12], [-2.7, 14.24, 47.24], [-3.11, 11.92, 46.97], [1.44, 5.62, 47.04], [-0.82, 11.48, 46.82], [-5.42, 12.77, 46.88], [1.78, 3.33, 46.89], [-0.7, 9.07, 46.68], [2.69, 6.57, 45.2], [-1.92, 15.26, 45.16], [4.6, 3.39, 45.16], [-8.13, 12.85, 44.92], [0.54, 2.66, 44.89], [-3.96, 8.92, 44.91], [0.22, 14.4, 44.87], [-3.64, 11.32, 44.67], [-6.01, 11.99, 44.63], [-1.73, 8.11, 44.59], [1.69, 5.66, 43.09], [-0.81, 11.36, 42.96], [-2.49, 14.51, 42.95], [1.82, 3.24, 42.94], [-4.77, 15.41, 42.82], [-0.43, 9.06, 42.82], [-5.19, 13.11, 42.69], [4.02, 5.32, 42.69], [-7.26, 11.09, 42.67], [-2.94, 12.19, 42.54], [-1.74, 17.56, 41.01], [0.45, 12.23, 41.0], [0.64, 5.3, 40.94], [-4.04, 11.05, 40.77], [-1.74, 15.2, 40.72], [-6.16, 12.07, 40.72], [0.61, 0.54, 40.67], [-4.11, 15.7, 40.5], [4.95, 5.63, 40.44], [-1.75, 12.85, 40.42], [-0.53, 8.81, 38.9], [-5.07, 13.05, 38.76], [1.4, 3.14, 38.75], [-7.15, 11.03, 38.75], [1.3, 5.59, 38.62], [-3.03, 11.94, 38.62], [3.61, 5.22, 38.5], [-1.0, 15.89, 38.49], [-2.65, 9.64, 38.47], [3.74, 2.79, 38.34], [-1.75, 12.84, 36.82], [-6.32, 12.14, 36.8], [0.17, 9.68, 36.74], [-3.72, 16.0, 36.58], [-3.95, 8.93, 36.52], [0.51, 2.66, 36.52], [-4.2, 11.27, 36.47], [0.81, 5.06, 36.3], [-1.59, 15.13, 36.25], [-6.16, 14.43, 36.23], [-2.77, 11.92, 34.69], [3.67, 5.13, 34.5], [-6.85, 11.39, 34.52], [-2.64, 9.49, 34.58], [-0.34, 9.11, 34.47], [-4.89, 15.35, 34.42], [-0.75, 16.25, 34.33], [-0.43, 11.59, 34.32], [-2.89, 14.22, 34.35], [1.49, 5.93, 34.14], [-6.08, 14.44, 32.56], [-3.99, 9.09, 32.61], [-3.84, 11.46, 32.56], [0.46, 14.2, 32.32], [-6.1, 12.1, 32.31], [-1.8, 15.12, 32.36], [5.05, 3.76, 32.2], [0.24, 9.18, 32.12], [0.5, 2.52, 32.1], [-6.21, 9.72, 31.91], [-4.93, 15.13, 30.48], [-0.64, 16.26, 30.63], [-2.95, 9.29, 30.52], [-3.09, 13.83, 31.01], [-3.15, 11.75, 30.2], [1.43, 5.58, 30.27], [-1.05, 11.31, 30.68], [-5.59, 12.73, 29.8], [1.77, 3.41, 30.32], [-0.82, 9.07, 30.09]], "largest_force_eV_per_A": 0.038}, "notes_on_the_results": {"warnings": ["In the slab of La₂O₃, the elements' potentials have shifted from the bulk's by amounts that differ by 0.27 eV, and their mean places its edges.", "The joined cell has rearranged, moving an atom of O in La₂O₃ by 1.3 Å, and another search could end elsewhere."]}, "run_times": ["structure search with the learned potential PET-MAD and D3 (360 atoms): 804 s on 16 vCPUs (AMD EPYC).", "r²SCAN+rVV10 potentials and edges of a bulk crystal in our DFT code, 2 runs (20 to 40 atoms): 9 to 14 s each on 16 vCPUs (AMD EPYC).", "HSE06 band edges of a bulk crystal in our DFT code, 2 runs (20 to 40 atoms): 18 to 35 s each on 60 vCPUs (AMD EPYC).", "r²SCAN+rVV10 relaxation of a slab in our DFT code, 2 runs (360 atoms): 1,618 to 1,662 s each on 60 vCPUs (AMD EPYC, Intel Xeon).", "r²SCAN+rVV10 single point of a slab in our DFT code, 2 runs (360 atoms): 433 to 893 s each on 60 vCPUs (Intel Xeon).", "r²SCAN+rVV10 relaxation of a slab in our DFT code, 3 runs (160 to 200 atoms): 329 to 771 s each on 16 vCPUs (Intel Xeon).", "r²SCAN+rVV10 single point of a slab in our DFT code, 3 runs (160 to 200 atoms): 205 to 245 s each on 16 vCPUs (AMD EPYC, Intel Xeon)."]}